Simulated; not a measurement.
{"material": "amorphous Si₈₄Y₁₆ oxide", "family": "silicate, aluminate and oxynitride glasses", "design": {"Al": 0, "Mg": 0, "Sr": 0, "La": 0, "Y": 16, "Sc": 0, "Ta": 0, "Ti": 0, "nitrogen": 0}, "nominal_atomic_percent": {"Si": 28.77, "Y": 5.48, "O": 65.75}, "method": "One small cell of this glass, which a learned potential quenched from the melt. r²SCAN in the DFT code relaxed the atoms without spin, in a cell whose volume the potential had set, and HSE06 was run on the result. A gap lies between a cell's highest filled and lowest empty levels at Γ, so tail and defect states count. The formation energy is from the elements' crystals and O₂ and N₂ molecules, with no correction. The quench is many orders of magnitude faster than any real melt's, and the glass has no hydrogen or pores, so a deposited film may be denser or lighter. This composition may crystallise or unmix when it is really melted.", "check_against_measurements": "None of these values has been checked against measurements.", "atoms_in_the_cell": {"O": 52, "Si": 23, "Y": 4}, "shows_crystalline_order": false, "formation_energy_ev_per_atom": -3.022, "r2scan_gap_ev": 4.919, "hse06_gap_ev": 5.972, "relaxation": {"converged": true, "steps": 6, "energy_change_ev": -0.106, "largest_force_left_ev_per_angstrom": 0.04}, "structure_from_the_learned_potential": {"cubic_cell_side_angstrom": 10.562, "positions_angstrom": {"O": [[7.797, 6.978, 1.0], [6.144, 8.057, 3.903], [9.278, 10.383, 5.626], [4.415, 4.712, 6.831], [4.315, 9.432, 5.336], [10.034, 8.467, 0.672], [5.453, 4.922, 4.292], [0.131, 8.282, 4.665], [8.985, 1.845, 2.38], [3.65, 8.433, 3.067], [1.263, 1.714, 6.149], [7.698, 9.003, 6.772], [5.309, 6.539, 0.28], [1.141, 8.128, 9.333], [4.099, 0.085, 1.738], [6.696, 0.865, 1.423], [10.486, 5.907, 0.783], [2.684, 5.732, 0.69], [5.187, 8.498, 7.624], [0.553, 4.026, 6.868], [8.959, 0.84, 0.058], [7.124, 8.052, 9.305], [5.933, 8.992, 0.833], [5.287, 2.593, 8.2], [2.051, 9.048, 1.175], [8.492, 1.801, 6.806], [9.425, 7.02, 2.899], [7.986, 4.308, 2.547], [7.249, 2.417, 4.425], [4.237, 4.588, 9.455], [9.453, 10.411, 8.237], [1.503, 6.49, 7.28], [1.979, 10.495, 3.498], [9.473, 6.089, 7.155], [3.425, 7.033, 9.051], [6.86, 0.418, 7.868], [0.754, 10.549, 10.117], [4.233, 0.372, 7.477], [8.518, 9.843, 2.468], [1.188, 4.074, 2.296], [2.875, 4.425, 4.824], [2.576, 8.875, 7.231], [8.09, 6.541, 4.966], [9.454, 3.218, 4.598], [4.046, 6.849, 5.197], [0.327, 5.681, 4.963], [5.149, 0.533, 9.909], [7.771, 4.261, 6.375], [0.222, 2.07, 8.702], [1.404, 6.643, 2.794], [2.66, 3.023, 8.062], [6.876, 6.537, 7.284]], "Si": [[4.58, 8.141, 4.346], [8.353, 2.973, 3.3], [8.346, 0.114, 7.05], [5.453, 10.555, 0.846], [0.343, 5.612, 6.624], [4.209, 5.185, 5.259], [0.885, 9.045, 0.081], [4.138, 3.733, 8.079], [9.452, 7.085, 1.238], [8.317, 0.591, 1.564], [6.51, 7.659, 0.167], [10.074, 0.755, 9.426], [3.894, 5.969, 10.187], [5.461, 0.997, 8.379], [8.027, 5.855, 6.408], [2.17, 7.607, 8.236], [0.244, 6.911, 3.862], [8.196, 2.878, 5.7], [1.338, 5.497, 1.595], [4.107, 9.442, 6.924], [1.186, 2.632, 7.506], [6.737, 8.083, 7.731], [2.901, 9.728, 2.406]], "Y": [[0.952, 10.201, 5.369], [1.173, 3.421, 4.33], [8.339, 8.816, 4.385], [6.863, 5.972, 3.202]]}}, "structure_relaxed_by_dft": {"cubic_cell_side_angstrom": 10.562, "positions_angstrom": {"O": [[7.815, 6.994, 0.98], [6.108, 8.028, 3.942], [9.205, 10.425, 5.557], [4.434, 4.752, 6.898], [4.271, 9.444, 5.325], [10.043, 8.489, 0.655], [5.485, 4.944, 4.381], [0.104, 8.279, 4.714], [8.974, 1.822, 2.368], [3.636, 8.42, 3.065], [1.247, 1.692, 6.168], [7.718, 8.999, 6.76], [5.333, 6.535, 0.254], [1.154, 8.084, 9.347], [4.102, 0.086, 1.742], [6.691, 0.862, 1.4], [10.509, 5.939, 0.791], [2.702, 5.802, 0.712], [5.205, 8.492, 7.598], [0.541, 4.02, 6.858], [8.961, 0.824, 0.028], [7.125, 8.088, 9.291], [5.934, 8.978, 0.859], [5.269, 2.581, 8.212], [2.062, 9.061, 1.153], [8.493, 1.817, 6.833], [9.422, 7.047, 2.892], [8.013, 4.29, 2.577], [7.264, 2.417, 4.441], [4.2, 4.543, 9.517], [9.465, 10.423, 8.194], [1.515, 6.465, 7.29], [1.963, 10.48, 3.472], [9.477, 6.106, 7.161], [3.457, 7.001, 9.027], [6.833, 0.405, 7.832], [0.765, 10.542, 10.061], [4.205, 0.362, 7.485], [8.501, 9.836, 2.435], [1.226, 4.112, 2.288], [2.913, 4.408, 4.865], [2.592, 8.851, 7.257], [8.109, 6.523, 4.96], [9.485, 3.173, 4.592], [3.993, 6.857, 5.222], [0.34, 5.679, 4.961], [5.159, 0.478, 9.893], [7.787, 4.261, 6.374], [0.218, 2.084, 8.71], [1.398, 6.68, 2.815], [2.65, 3.034, 8.035], [6.879, 6.541, 7.277]], "Si": [[4.548, 8.135, 4.364], [8.363, 2.948, 3.311], [8.329, 0.13, 7.03], [5.454, 10.543, 0.842], [0.34, 5.605, 6.627], [4.22, 5.207, 5.325], [0.892, 9.045, 0.06], [4.129, 3.731, 8.109], [9.462, 7.107, 1.233], [8.309, 0.588, 1.535], [6.524, 7.668, 0.156], [10.074, 0.758, 9.4], [3.906, 5.966, 10.193], [5.439, 0.982, 8.376], [8.039, 5.848, 6.411], [2.185, 7.583, 8.24], [0.223, 6.928, 3.878], [8.218, 2.871, 5.702], [1.356, 5.542, 1.609], [4.106, 9.433, 6.922], [1.177, 2.63, 7.503], [6.756, 8.089, 7.715], [2.908, 9.716, 2.395]], "Y": [[0.888, 10.236, 5.33], [1.212, 3.45, 4.314], [8.284, 8.826, 4.358], [6.864, 5.933, 3.222]]}}, "run_times": ["a learned potential's quench at 7 K/ps in LAMMPS, 4 melts to a run, 4 runs (400 atoms): 3,727 to 3,817 s each on 4 vCPUs (AMD EPYC).", "a learned potential's quench of 6 small cells in LAMMPS (79 atoms): 178 s on 4 vCPUs (AMD EPYC).", "r²SCAN relaxation, 6 runs (79 to 81 atoms): 27 to 95 s each on 16 vCPUs (Intel Xeon).", "r²SCAN single point, 6 runs (79 to 81 atoms): 7 to 13 s each on 16 vCPUs (Intel Xeon).", "HSE06 single point, 6 runs (79 to 81 atoms): 21 to 47 s each on 16 vCPUs (Intel Xeon)."]}